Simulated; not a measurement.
{"formula": "K3PaSe8", "space_group": "I-42m", "property": "orbital make-up of the electronic states", "method": {"name": "r²SCAN+rVV10, with Löwdin's projections of the states", "program": "our DFT code", "known_error": "In our tests on 61 crystals, our DFT code and VASP agreed within 0.05 eV on a centre and 1 point on a share nine times in ten, but another choice of orbitals often changes a share by 10 to 60% of itself, and typically moves a centre by 0.1 eV, or by 0.3 for an early metal's d and 0.7 for a metal's p."}, "notes": ["Our DFT code projects the states on free atoms' orbitals, made orthogonal by Löwdin's method, and our own script averages over energy, so counts and shares are approximate.", "A shell's centre is the mean energy of the middle 80% of its filled states, over all its element's atoms, and its marks are the means around their 10% and 90% points. Its count includes its share of the bonds, so a formally empty shell has one too.", "Energies are from the valence-band top, and states are counted down to −12 eV, or −17 for K 3p, Pa 6d and Se 4p. A shell may have gaps between its marks, so its centre is a mean and needn't be a level. Weight in a distant band can pull a mark far out, and the centre too.", "In reality the 5f states of Pa are much changed by spin–orbit coupling and by correlation, which are left out, so their figures are only a rough guide.", "The shares of the highest filled and the lowest empty state are means over any states that are degenerate with them. Those within 0.3 eV can differ, since a flatter band nearby can outweigh that state.", "The rest of the states lies in shells that aren't named, such as most elements' outer s, or in no orbital, as between the atoms. Most metals' empty p shells aren't projected on, so their neighbours' counts and shares take in part of that weight.", "The d shell of Pa is wide enough to take in part of the neighbours' states, so its weight in the filled states can be too high.", "These states are calculated without spin–orbit coupling, which would split Se 4p.", "The remaining notes are on the crystal's structure and ground state.", "Few compounds of Pa have been made, so a missing competing phase is likelier than usual.", "The gap in r²SCAN+rVV10 is typically 20 to 30% too narrow, by our tests.", "With spin–orbit coupling a gap in r²SCAN+rVV10 is usually too narrow, so it needn't be nearer the real one than the gap without."], "structure": {"cell": {"a": 8.638, "c": 9.974}, "sites": [["K", "2a", 0, 0, 0], ["K", "4d", 0, 0.5, 0.25], ["Pa", "2b", 0, 0, 0.5], ["Se", "8i", 0.146, 0.146, 0.2804], ["Se", "8i", 0.2334, 0.2334, 0.4942]], "relaxed_in": "r²SCAN+rVV10", "starting_structure": "a guess, made by putting other elements into another crystal's structure, and relaxing or resizing it with learned potentials"}, "values": {"filled_shells": {"K 3p": {"electrons_per_atom": 6.0, "centre_eV": -13.83, "lower_mark_eV": -14.2, "upper_mark_eV": -13.6}, "Pa 6d": {"electrons_per_atom": 2.8, "centre_eV": null, "lower_mark_eV": null, "upper_mark_eV": -1.4}, "Pa 5f": {"electrons_per_atom": 1.7, "centre_eV": -1.52, "lower_mark_eV": -3.9, "upper_mark_eV": -0.6}, "Se 4p": {"electrons_per_atom": 4.4, "centre_eV": -2.53, "lower_mark_eV": -4.9, "upper_mark_eV": -0.7}}, "shares_within_0.3_eV_of_the_valence_band_top_percent": {"Se 4p": 95, "Pa 5f": 3, "Pa 6d": 1, "the rest": 1}, "shares_within_0.3_eV_of_the_conduction_band_bottom_percent": {"Pa 5f": 79, "Se 4p": 16, "Pa 6d": 1, "the rest": 3}, "shares_of_the_highest_filled_state_percent": {"Se 4p": 97, "Pa 5f": 2, "Pa 6d": 1, "the rest": 1}, "shares_of_the_lowest_empty_state_percent": {"Pa 5f": 87, "Se 4p": 8, "the rest": 5}}, "ground_state": {"method": "r²SCAN+rVV10", "program": "our DFT code", "energy_above_hull_meV_per_atom": 2, "magnetic_order": "none"}, "notes_on_the_results": {"notes": ["Part of Pa 6d lies far down, among the s bands, which pull its lower mark down to −13.1 eV, and can pull its centre too, which comes out at −4.49 eV, so neither is given as a value.", "The highest energy at which K 3p holds most of the states is −13.43 eV, and the next band begins 1.50 eV above that."]}, "run_times": {"this_property": ["Our DFT code, r²SCAN+rVV10 single point with density of states (12 atoms, 4×4×4 k-mesh, 9×9×9 k-mesh for the density of states): 65 s on 16 vCPUs (Intel Xeon)."]}}